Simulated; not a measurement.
{"series": "Ordered monolayers: R–SH → RS* + ½ H₂; bare Cu(110); 3.72 molecules per nm²", "what_changes": "the tail", "about": "These values are gathered from the members' own records, and the series may have further members that aren't given here. A pair of members is compared in the methods that have both. The methods disagree on it if two put it in opposite orders, each by more than any stated margin, and it's otherwise too close to tell if one is within that margin. Signs are counted likewise. A percentage is null where the mean size is within the margin. Agreement between methods doesn't show that they're right.", "quantities": [{"quantity": "the energy of the equation, per molecule, in eV", "methods_and_checks": ["Plane-wave PAW DFT in VASP 6.6.1, at 0 K with no vibrations. rev-vdW-DF2 relaxed the structures, and r²SCAN+rVV10, optB88-vdW and BEEF-vdW are single points on those. This slab is thin: in single points with six more planes, two layers bound about 0.05 eV (2 to 5%) more weakly, and their changes of work function were up to 0.1 eV more negative, which is a third of the smaller. These calculations missed our marks against measured monolayers, as their changes of work function are off by 69 to 87%, mostly too negative, and their energies are unchecked. A second, harder search of 55 random layers found a packing over 0.1 eV lower for 3 of them, by up to 0.3 eV (16%). It moved their changes of work function, which depend strongly on the packing, by about 0.14 eV (12%) on average, and by up to 1.6 eV."], "members": [{"member": "R = butyl", "rev-vdW-DF2": -1.68, "r²SCAN+rVV10": -1.94, "optB88-vdW": -1.79, "BEEF-vdW": -1.2}, {"member": "R = phenyl", "rev-vdW-DF2": -1.83, "r²SCAN+rVV10": -2.16, "optB88-vdW": -1.94, "BEEF-vdW": -1.25}, {"member": "R = octyl", "rev-vdW-DF2": -2.04, "r²SCAN+rVV10": -2.27, "optB88-vdW": -2.3, "BEEF-vdW": -1.6}, {"member": "R = 1H,1H,2H,2H-perfluorodecyl", "rev-vdW-DF2": -2.09, "r²SCAN+rVV10": -2.49, "optB88-vdW": -2.59, "BEEF-vdW": -2.02}, {"member": "R = dodecyl", "rev-vdW-DF2": -2.31, "r²SCAN+rVV10": -2.58, "optB88-vdW": -2.69, "BEEF-vdW": -1.67}, {"member": "R = octadecyl", "rev-vdW-DF2": -2.91, "r²SCAN+rVV10": -3.13, "optB88-vdW": -3.51, "BEEF-vdW": -2.37}], "agreement": {"margin": 0.1, "all methods": {"on_each_member's_sign": {"agree": 6, "disagree": 0}, "on_each_pair's_order": {"agree": 11, "disagree": 1, "too_close_to_tell": 3}}, "r²SCAN+rVV10 against rev-vdW-DF2": {"on_each_member's_sign": {"agree": 6, "disagree": 0}, "on_each_pair's_order": {"agree": 13, "disagree": 0, "too_close_to_tell": 2}, "mean_difference": -0.285, "mean_absolute_difference_as_percent_of_the_mean_size": 13.3, "mean_absolute_difference_in_changes_between_members_as_percent_of_their_mean_size": 15.8}, "optB88-vdW against rev-vdW-DF2": {"on_each_member's_sign": {"agree": 6, "disagree": 0}, "on_each_pair's_order": {"agree": 13, "disagree": 0, "too_close_to_tell": 2}, "mean_difference": -0.327, "mean_absolute_difference_as_percent_of_the_mean_size": 15.2, "mean_absolute_difference_in_changes_between_members_as_percent_of_their_mean_size": 49.0}, "BEEF-vdW against rev-vdW-DF2": {"on_each_member's_sign": {"agree": 6, "disagree": 0}, "on_each_pair's_order": {"agree": 11, "disagree": 1, "too_close_to_tell": 3}, "mean_difference": 0.458, "mean_absolute_difference_as_percent_of_the_mean_size": 21.4, "mean_absolute_difference_in_changes_between_members_as_percent_of_their_mean_size": 43.6}}}, {"quantity": "the change of work function, in eV", "methods_and_checks": ["Plane-wave PAW DFT in VASP 6.6.1, at 0 K with no vibrations. rev-vdW-DF2 relaxed the structures, and r²SCAN+rVV10, optB88-vdW and BEEF-vdW are single points on those. This slab is thin: in single points with six more planes, two layers bound about 0.05 eV (2 to 5%) more weakly, and their changes of work function were up to 0.1 eV more negative, which is a third of the smaller. These calculations missed our marks against measured monolayers, as their changes of work function are off by 69 to 87%, mostly too negative, and their energies are unchecked. A second, harder search of 55 random layers found a packing over 0.1 eV lower for 3 of them, by up to 0.3 eV (16%). It moved their changes of work function, which depend strongly on the packing, by about 0.14 eV (12%) on average, and by up to 1.6 eV."], "members": [{"member": "R = butyl", "rev-vdW-DF2": -0.78, "r²SCAN+rVV10": -0.76, "optB88-vdW": -0.75, "BEEF-vdW": -0.64}, {"member": "R = phenyl", "rev-vdW-DF2": -0.59, "r²SCAN+rVV10": -0.54, "optB88-vdW": -0.58, "BEEF-vdW": -0.43}, {"member": "R = octyl", "rev-vdW-DF2": -0.67, "r²SCAN+rVV10": -0.62, "optB88-vdW": -0.61, "BEEF-vdW": -0.51}, {"member": "R = 1H,1H,2H,2H-perfluorodecyl", "rev-vdW-DF2": 0.78, "r²SCAN+rVV10": 0.81, "optB88-vdW": 0.84, "BEEF-vdW": 0.95}, {"member": "R = dodecyl", "rev-vdW-DF2": -0.78, "r²SCAN+rVV10": -0.76, "optB88-vdW": -0.74, "BEEF-vdW": -0.64}, {"member": "R = octadecyl", "rev-vdW-DF2": -0.68, "r²SCAN+rVV10": -0.63, "optB88-vdW": -0.65, "BEEF-vdW": -0.52}], "agreement": {"margin": 0.3, "all methods": {"on_each_member's_sign": {"agree": 6, "disagree": 0}, "on_each_pair's_order": {"agree": 5, "disagree": 0, "too_close_to_tell": 10}}, "r²SCAN+rVV10 against rev-vdW-DF2": {"on_each_member's_sign": {"agree": 6, "disagree": 0}, "on_each_pair's_order": {"agree": 5, "disagree": 0, "too_close_to_tell": 10}, "mean_difference": 0.0367, "mean_absolute_difference_as_percent_of_the_mean_size": 5.1, "mean_absolute_difference_in_changes_between_members_as_percent_of_their_mean_size": 3.1}, "optB88-vdW against rev-vdW-DF2": {"on_each_member's_sign": {"agree": 6, "disagree": 0}, "on_each_pair's_order": {"agree": 5, "disagree": 0, "too_close_to_tell": 10}, "mean_difference": 0.0383, "mean_absolute_difference_as_percent_of_the_mean_size": 5.4, "mean_absolute_difference_in_changes_between_members_as_percent_of_their_mean_size": 4.2}, "BEEF-vdW against rev-vdW-DF2": {"on_each_member's_sign": {"agree": 6, "disagree": 0}, "on_each_pair's_order": {"agree": 5, "disagree": 0, "too_close_to_tell": 10}, "mean_difference": 0.155, "mean_absolute_difference_as_percent_of_the_mean_size": 21.7, "mean_absolute_difference_in_changes_between_members_as_percent_of_their_mean_size": 2.5}}}]}